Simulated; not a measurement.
{"formula": "K3HgPb4", "space_group": "Pmmn", "property": "orbital make-up of the electronic states", "method": {"name": "r²SCAN, with Löwdin's projections of the states", "program": "our DFT code", "known_error": "In our tests on 61 crystals, our DFT code and VASP agreed within 0.05 eV on a centre and 1 point on a share nine times in ten, but another choice of orbitals often changes a share by 10 to 60% of itself, and typically moves a centre by 0.1 eV, or by 0.3 for an early metal's d and 0.7 for a metal's p."}, "notes": ["Our DFT code projects the states on free atoms' orbitals, made orthogonal by Löwdin's method, and our own script averages over energy, so counts and shares are approximate.", "A shell's centre is the mean energy of the middle 80% of its filled states, over all its element's atoms, and its marks are the means around their 10% and 90% points. Its count includes its share of the bonds, so a formally empty shell has one too.", "Energies are from the Fermi level, and states are counted down to −17 eV. A shell may have gaps between its marks, so its centre is a mean and needn't be a level. Weight in a distant band can pull a mark far out, and the centre too.", "Densities of states are of both spins, and are converged to about 5%, except beside narrow peaks and in dips. Those at the Fermi level are averaged over about 0.1 eV, so beside a steep edge they take in its tail.", "The empty d shell of K isn't projected on, though those of Ca, Sr and Ba are. So the other atoms' figures take in part of that weight, and can read up to about a fifth higher than they would beside one of those three.", "The rest of the states lies in shells that aren't named, such as most elements' outer s, or in no orbital, as between the atoms. Most metals' empty p shells aren't projected on, so their neighbours' counts and shares take in part of that weight.", "These states are calculated without spin–orbit coupling, which would split Hg 5d and Pb 6p."], "structure": {"origin_choice": 2, "cell": {"a": 7.031, "b": 13.014, "c": 6.837}, "sites": [["K", "2a", 0.25, 0.25, 0.0545], ["K", "4e", 0.25, 0.0009, 0.6764], ["Hg", "2b", 0.25, 0.75, 0.8099], ["Pb", "4e", 0.25, 0.6223, 0.1802], ["Pb", "4f", 0.4904, 0.25, 0.543]], "relaxed_in": "r²SCAN", "starting_structure": "a guess, made by putting other elements into another crystal's structure, and relaxing or resizing it with learned potentials"}, "values": {"filled_shells": {"K 3p": {"electrons_per_atom": 6.0, "centre_eV": -15.93, "lower_mark_eV": -16.1, "upper_mark_eV": -15.8}, "Hg 5d": {"electrons_per_atom": 9.9, "centre_eV": -7.84, "lower_mark_eV": -8.6, "upper_mark_eV": -7.5}, "Pb 6s": {"electrons_per_atom": 1.8, "centre_eV": -8.72, "lower_mark_eV": -11.0, "upper_mark_eV": -5.3}, "Pb 6p": {"electrons_per_atom": 2.8, "centre_eV": -2.25, "lower_mark_eV": -6.8, "upper_mark_eV": -1.0}}, "states_at_the_fermi_level_per_eV_per_atom": 0.31, "mean_states_per_eV_per_atom_in_ranges_from_the_fermi_level": {"−1.5 to 0 eV": 0.29, "−0.3 to 0 eV": 0.28, "0 to 0.3 eV": 0.51, "0 to 1.5 eV": 0.56}, "shares_at_the_fermi_level_percent": {"Pb 6p": 69, "Pb 6s": 5, "the rest": 25}, "states_at_the_fermi_level_per_eV_per_atom_of_its_element": {"Hg 5d": 0.01, "Pb 6s": 0.031, "Pb 6p": 0.43}}, "ground_state": {"method": "r²SCAN", "program": "our DFT code", "energy_above_hull_meV_per_atom": 22, "magnetic_order": "none"}, "notes_on_the_results": {"notes": ["Within 1.5 eV of the Fermi level the density of states, per eV and atom and averaged over about 0.1 eV, is highest (0.86) at −1.40 eV. It stays above half of that from −2.53 to −1.23 eV, which reaches beyond those 1.5 eV. Within 1.5 eV of the Fermi level it is lowest (0.042) at −0.70 eV."]}, "run_times": {"this_property": ["Our DFT code, r²SCAN single point with density of states (16 atoms, 75 k-points, 500-point k-mesh for the density of states): 62 s on 16 vCPUs (Intel Xeon)."]}}